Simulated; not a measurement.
{"material": "Fm-3m Cs₂GeF₆(111) on 6H SiC(0001)B", "family": "junctions of semiconductors and insulators", "design": {"substrate": "SiC 6H", "film": "Cs2GeF6", "fit": 1}, "method": "One abrupt interface between two stoichiometric slabs in vacuum, at 0 K, with the film strained to the substrate. Indices are on the axes of each space group's standard setting. Each crystal was relaxed beforehand in r²SCAN+rVV10 in VASP. The learned potential PET-MAD ranked its faces and endings, and with D3 chose the arrangement, and but for magnetic metals and some other magnets set the film's thinning and inner displacements and each slab's far face, which DFT holds as they are. r²SCAN+rVV10 in our DFT code (PAW, 480 eV, dipole correction) relaxed up to 6 Å on each side of the interface, and the same atoms of each slab alone, for up to three pairs of endings. The values are those of the pair with the highest work of separation less the cost of its two cuts, which is the potential's less what the bare slabs gain in DFT. Band edges are those of the unstrained bulk crystals in HSE06, plus any spin–orbit shift from r²SCAN in VASP, lined up by the atoms' potentials in each slab's middle, and followed to the interface along any field there.", "check_against_measurements": {"summary": "The valence offsets were compared with published measurements on 103 pairs, whatever face was measured, and the conduction offsets on 40, many of them derived from measured gaps. They were 0.91 and 0.93 eV off (root mean square). Half of the valence offsets were within 0.38 eV, but 19 missed by over 1 eV, and the worst by 3.9 eV. Sorted afterwards, those with a face that is said to be made neutral by a partly filled plane, or with a warning of a field, did no better than predicting no change, and those with a gap of over 6 eV were about 1.2 eV off. The work and the dipole are unchecked. About a fifth of the library was added after this comparison: most of its magnets, ordered alloys and semimetals, every crystal of over 24 atoms, and those with Pr, Nd or a noble gas.", "properties": {"valence offset": {"bar": "missed, with a mean error in a change of 0.92 eV, against a bar of 0.35 and 1.76 for predicting no change", "least_change_taken_as_resolved": "0.95 eV"}, "conduction offset": {"bar": "missed, with a mean error in a change of 0.70 eV, against a bar of 0.35 and 1.42 for predicting no change", "least_change_taken_as_resolved": "0.95 eV"}}}, "known_limit": "Our DFT code often warns that a k-mesh, which is shifted off Γ, lacks the crystal's symmetry. For 107 bulk crystals with that warning, the HSE06 gaps were within 0.1 eV of VASP's. Its effect on the slabs is untested.", "warnings": ["Nothing tests how far the two crystals would react in time, or whether this interface could be grown. Other faces, endings or oxygen contents can give very different values."], "caution": "Some of these results are doubtful; see the notes after them.", "substrate": {"formula": "SiC", "space_group": "P6_3mc (6H)", "lattice_lengths_A": [3.074, 3.074, 15.086], "face": "(0001)B", "cells_in_the_ending": 4, "outer_planes_before_relaxing": "Si, C₄ at 1.9 Å, Si₄ at 2.5 Å", "on_the_relaxed_bare_face": "each element's outermost atom lies at a depth of 0.0 Å for Si and 0.9 Å for C", "hse06_gap_eV": 2.91, "r2scan_rvv10_gap_without_spin_orbit_coupling_eV": 2.36, "spin_orbit_coupling_included": false, "bare_ionisation_energy_eV": 5.86, "bare_electron_affinity_eV": 2.94}, "film": {"formula": "Cs2GeF6", "space_group": "Fm-3m", "lattice_lengths_A": [8.836, 8.836, 8.836], "face": "(111)", "cells_in_the_ending": 1, "outer_planes_before_relaxing": "CsF₃, Ge at 1.3 Å, CsF₃ at 2.4 Å", "on_the_relaxed_bare_face": "each element's outermost atom lies at a depth of 0.0 Å for Cs, 0.3 Å for F and 1.3 Å for Ge", "note": "The lattice lengths are the unstrained crystal's, and the bare levels the strained film's.", "hse06_gap_eV": 8.79, "r2scan_rvv10_gap_without_spin_orbit_coupling_eV": 7.32, "spin_orbit_coupling_included": true, "bare_ionisation_energy_eV": 9.44, "bare_electron_affinity_eV": 0.65}, "fit": "1 cell of Cs₂GeF₆(111) on 4 of SiC(0001)B, with [01-1] along [11-20], in 32.7 Å² and 108 atoms; the film is strained by −1.6% and −1.6% in the plane and +1.5% along its normal", "values": {"valence_offset_eV": -6.73, "conduction_offset_eV": -0.85, "work_of_separation_J_per_m2": 0.6, "shortest_distance_across_A": 1.82, "interface_dipole_eV": -3.14, "alignment": "staggered (type II), with the lower conduction edge in Cs₂GeF₆ and the higher valence edge in SiC"}, "standard_errors": {}, "definitions": {"valence_offset_eV": "The film's valence edge less the substrate's.", "conduction_offset_eV": "The film's conduction edge less the substrate's.", "work_of_separation_J_per_m2": "The energy to part the interface into two relaxed slabs, with the film still strained.", "shortest_distance_across_A": "The shortest distance between an atom of the substrate and one of the film.", "interface_dipole_eV": "How far joining raises the film's levels against the substrate's, from where a common vacuum level puts them."}, "search": ["the learned potential PET-MAD, with D3's dispersion, relaxed 48 placings of 3 pairs of endings, and has a work of separation of 0.79 J/m² for this one", "SiC(0001)B is made neutral by a partly filled outer plane, and ends, before relaxing and in 4 cells of its face, in Si, C₄ at 1.9 Å, Si₄ at 2.5 Å", "Cs₂GeF₆ ends, before relaxing and in one cell of its face, in CsF₃, Ge at 1.3 Å, CsF₃ at 2.4 Å"], "other_endings": ["in the same DFT with SiC ending in another arrangement of the same planes, which ranks 0.04 J/m² behind: valence offset −6.82 eV, conduction offset −0.94 eV, dipole −3.16 eV and work of separation 0.59 J/m², with a bare ionisation energy of 5.78 eV for SiC and F–Si nearest across (its joined cell's furthest atom, of Si, moved 2.02 Å; less sure, for a field in a slab, states deep in a bare slab's gap, a rearranged joined cell and a rearranged bare slab)", "in the same DFT with SiC ending in C₃, Si₄ at 0.6 Å, C₄ at 2.5 Å, which ranks 0.55 J/m² behind: valence offset −2.47 eV, conduction offset +3.41 eV, dipole −0.40 eV and work of separation 0.26 J/m², with a bare ionisation energy of 7.38 eV for SiC and Cs–C nearest across (its joined cell's furthest atom, of Si, moved 0.24 Å; less sure, for a field in a slab, next to no gap in the joined cell and states deep in a bare slab's gap)"], "bonding": "shortest distance across 1.82 Å (F–Si, the film's atom first); contacts within 1.17 times their covalent radii and 0.7 Å of both atoms' shortest: F–Si 3.1 per nm² at 1.82 Å, Cs–C 9.2 per nm² at 3.13–3.42 Å, Cs–Si 6.1 per nm² at 3.80 Å", "structure": {"cell_A": [[6.149, 0.0, 0.0], [-3.074, 5.325, 0.0], [0.0, 0.0, 56.0]], "symbols": "Si Si Si C C C C Si Si Si Si C C C C Si Si Si Si C C C C Si Si Si Si C C C C Si Si Si Si C C C C Si Si Si Si C C C C Si Si Si Si C C C C Si Si Si Si C C C C Si Si Si Si C C C C Si Cs F F F Ge F F F Cs Cs F F F Ge F F F Cs Cs F F F Ge F F F Cs Cs F F F Ge F F F Cs", "substrate_atoms": 72, "positions_from_the_learned_potential_A": [[1.49, 4.41, 7.16], [-1.49, 4.41, 7.16], [0.0, 1.83, 7.16], [6.15, 0.0, 7.39], [-1.52, 2.67, 7.42], [-0.0, 5.31, 7.41], [1.52, 2.67, 7.41], [0.0, 0.0, 9.39], [4.59, 2.65, 9.28], [3.07, 0.03, 9.28], [1.56, 2.65, 9.28], [1.53, 4.44, 9.92], [3.07, 1.78, 9.94], [-1.53, 4.44, 9.92], [0.0, 1.78, 9.92], [1.54, 4.44, 11.82], [3.07, 1.77, 11.82], [-1.54, 4.44, 11.82], [-0.0, 1.77, 11.82], [4.61, 0.89, 12.45], [3.07, 3.55, 12.45], [1.54, 0.89, 12.45], [-0.0, 3.55, 12.45], [4.61, 0.89, 14.34], [3.07, 3.55, 14.34], [1.54, 0.89, 14.34], [-0.0, 3.55, 14.34], [0.0, 0.0, 14.96], [-1.54, 2.66, 14.96], [3.07, -0.0, 14.96], [1.54, 2.66, 14.96], [0.0, 0.0, 16.85], [-1.54, 2.66, 16.85], [3.07, -0.0, 16.85], [1.54, 2.66, 16.85], [4.61, 0.89, 17.48], [3.07, 3.55, 17.48], [1.54, 0.89, 17.48], [-0.0, 3.55, 17.48], [4.61, 0.89, 19.37], [3.07, 3.55, 19.37], [1.54, 0.89, 19.37], [-0.0, 3.55, 19.37], [1.54, 4.44, 19.99], [3.07, 1.77, 19.99], [-1.54, 4.44, 19.99], [-0.0, 1.77, 19.99], [1.54, 4.44, 21.88], [3.07, 1.77, 21.88], [-1.54, 4.44, 21.88], [-0.0, 1.77, 21.88], [0.0, 0.0, 22.5], [-1.54, 2.66, 22.5], [3.07, -0.0, 22.5], [1.54, 2.66, 22.5], [-0.0, 0.01, 24.4], [-1.53, 2.66, 24.4], [0.0, 5.32, 24.37], [1.53, 2.66, 24.4], [1.53, 4.44, 24.98], [3.07, 1.77, 24.97], [-1.53, 4.44, 24.97], [0.0, 1.77, 25.14], [1.61, 4.39, 26.85], [3.07, 1.87, 26.83], [-1.62, 4.39, 26.84], [0.01, 1.77, 27.19], [4.51, 0.83, 27.58], [3.07, 3.55, 27.43], [1.64, 0.83, 27.57], [-0.01, 3.66, 27.59], [-0.0, 5.32, 28.47], [1.0, 1.19, 48.84], [4.07, 0.9, 48.57], [-0.29, 4.0, 48.57], [2.28, 4.0, 48.57], [0.99, 4.74, 47.55], [0.99, 3.27, 46.49], [5.34, 0.15, 46.49], [2.79, 0.15, 46.49], [4.07, 2.97, 46.16], [0.99, 4.74, 43.62], [-2.16, 4.43, 43.36], [2.84, 2.17, 43.36], [-0.78, 2.31, 43.36], [4.07, 2.97, 42.3], [4.15, 1.51, 41.25], [-0.86, 3.77, 41.25], [2.76, 3.63, 41.25], [0.99, 1.19, 40.98], [4.07, 2.97, 38.45], [0.91, 2.65, 38.18], [5.92, 0.39, 38.19], [2.3, 0.53, 38.18], [0.99, 1.19, 37.13], [-2.0, 5.06, 36.07], [2.22, 1.99, 36.07], [-0.31, 1.85, 36.07], [0.99, 4.74, 35.81], [1.04, 1.17, 33.35], [4.03, 0.87, 32.6], [-0.28, 4.05, 32.6], [2.3, 3.98, 33.07], [1.22, 4.61, 31.81], [1.24, 3.13, 30.86], [5.59, 0.01, 30.86], [3.05, 0.0, 30.2], [4.24, 2.87, 30.33]], "relaxed_positions_A": [[1.49, 4.41, 7.16], [-1.49, 4.41, 7.16], [0.0, 1.83, 7.16], [6.15, 0.0, 7.39], [-1.52, 2.67, 7.42], [-0.0, 5.31, 7.41], [1.52, 2.67, 7.41], [0.0, 0.0, 9.39], [4.59, 2.65, 9.28], [3.07, 0.03, 9.28], [1.56, 2.65, 9.28], [1.53, 4.44, 9.92], [3.07, 1.78, 9.94], [-1.53, 4.44, 9.92], [0.0, 1.78, 9.92], [1.54, 4.44, 11.82], [3.07, 1.77, 11.82], [-1.54, 4.44, 11.82], [0.0, 1.77, 11.82], [4.61, 0.89, 12.45], [3.07, 3.55, 12.45], [1.54, 0.89, 12.45], [0.0, 3.55, 12.45], [4.61, 0.89, 14.34], [3.07, 3.55, 14.34], [1.54, 0.89, 14.34], [0.0, 3.55, 14.34], [0.0, 0.0, 14.96], [-1.54, 2.66, 14.96], [3.07, 0.0, 14.96], [1.54, 2.66, 14.96], [0.0, 0.0, 16.85], [-1.54, 2.66, 16.85], [3.07, 0.0, 16.85], [1.54, 2.66, 16.85], [4.61, 0.89, 17.48], [3.07, 3.55, 17.48], [1.54, 0.89, 17.48], [0.0, 3.55, 17.48], [4.61, 0.89, 19.37], [3.07, 3.55, 19.37], [1.54, 0.89, 19.37], [0.0, 3.55, 19.37], [1.54, 4.44, 19.99], [3.07, 1.77, 19.99], [-1.54, 4.44, 19.99], [0.0, 1.77, 19.99], [1.54, 4.44, 21.88], [3.07, 1.77, 21.88], [-1.54, 4.44, 21.88], [0.0, 1.77, 21.88], [0.0, 0.0, 22.5], [-1.54, 2.66, 22.5], [3.07, 0.0, 22.5], [1.54, 2.66, 22.5], [0.0, 0.01, 24.41], [-1.52, 2.65, 24.4], [0.0, 5.32, 24.37], [1.53, 2.65, 24.41], [1.53, 4.44, 24.99], [3.08, 1.76, 24.98], [-1.53, 4.44, 24.98], [0.0, 1.77, 25.16], [1.62, 4.39, 26.85], [3.08, 1.86, 26.84], [-1.61, 4.39, 26.84], [0.01, 1.77, 27.18], [4.52, 0.83, 27.6], [3.08, 3.54, 27.46], [1.64, 0.82, 27.6], [-0.0, 3.66, 27.6], [0.01, 5.32, 28.46], [0.94, 1.23, 48.74], [4.01, 0.94, 48.47], [-0.35, 4.03, 48.48], [2.22, 4.03, 48.47], [0.94, 4.78, 47.46], [0.94, 3.3, 46.4], [5.28, 0.19, 46.4], [2.73, 0.18, 46.4], [4.01, 3.0, 46.06], [0.94, 4.78, 43.53], [-2.22, 4.46, 43.27], [2.79, 2.2, 43.27], [-0.83, 2.34, 43.26], [4.01, 3.0, 42.21], [4.09, 1.54, 41.15], [-0.91, 3.8, 41.15], [2.7, 3.66, 41.15], [0.94, 1.23, 40.89], [4.01, 3.0, 38.35], [0.86, 2.69, 38.09], [5.86, 0.43, 38.09], [2.24, 0.57, 38.09], [0.94, 1.23, 37.03], [-2.06, 5.09, 35.98], [2.16, 2.03, 35.97], [-0.37, 1.89, 35.98], [0.94, 4.78, 35.71], [1.01, 1.19, 33.18], [4.0, 0.89, 32.62], [-0.31, 4.08, 32.62], [2.25, 4.02, 33.07], [1.17, 4.64, 31.78], [1.22, 3.13, 30.87], [5.58, 0.04, 30.87], [3.06, 0.0, 30.27], [4.2, 2.89, 30.31]], "largest_force_eV_per_A": 0.036}, "notes_on_the_results": {"warnings": ["The slab of SiC carries a field, by which its levels are put 0.15 eV higher at the interface than in its middle. The values are less sure for that.", "Alone, the slab of SiC has states deep in its gap, as a face that isn't fully reconstructed does. Its bare levels, the dipole and the work may therefore be far from a real surface's, and so may the line-up where the crystals hardly bond.", "The joined cell has rearranged, moving an atom of Si in SiC by 2.0 Å, and another search could end elsewhere.", "Alone, the slab of SiC has rearranged, moving an atom of Si by 2.0 Å. Its bare levels are that slab's, and the work is measured against it."]}, "run_times": ["structure search with the learned potential PET-MAD and D3 (108 atoms): 364 s on 16 vCPUs (AMD EPYC).", "r²SCAN+rVV10 potentials and edges of a bulk crystal in our DFT code, 2 runs (9 to 12 atoms): 5 to 10 s each on 16 vCPUs (AMD EPYC).", "HSE06 band edges of a bulk crystal in our DFT code, 2 runs (9 to 12 atoms): 7 to 13 s each on 16 vCPUs (AMD EPYC, Intel Xeon).", "r²SCAN+rVV10 relaxation of a slab in our DFT code, 7 runs (36 to 108 atoms): 37 to 246 s each on 16 vCPUs (AMD EPYC, Intel Xeon).", "r²SCAN+rVV10 single point of a slab in our DFT code, 7 runs (36 to 108 atoms): 19 to 74 s each on 16 vCPUs (AMD EPYC)."]}